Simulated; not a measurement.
{"formula": "BaSb2O4", "space_group": "C2/m", "property": "infrared spectrum", "method": {"name": "r²SCAN+rVV10, from the harmonic vibrations at Γ and the Born charges, with the response to a field in r²SCAN", "program": "dft", "known_error": "In our tests of r²SCAN on 200 measured infrared and Raman lines of 41 crystals, half of the frequencies were within 1.6% and nine in ten within 7%, soft ones worst, but no intensity was compared with a measurement."}, "notes": ["By symmetry, the optical modes are 14Ag + 7Bg, seen in Raman spectra alone; and 6Au + 12Bu, seen in infrared spectra alone.", "Only a few kinds of bond are examined in naming a mode's motion, so it may also stretch others.", "The lines are at their harmonic, transverse frequencies. Stability away from Γ wasn't calculated. Intensities are areas, averaged over directions and for a mole of the formula as it's written. A relative one has the largest as 100, and is null where symmetry forbids the line. Brackets give the direction of the field that is absorbed. Only the main shares of the kinetic energy are given.", "The values leave out spin–orbit coupling.", "The remaining notes are on the crystal's structure and ground state.", "The gap in r²SCAN+rVV10 is typically 20 to 30% too narrow, by our tests."], "values": {"infrared_active_lines": 18, "strongest_line_cm-1": 136, "its_intensity_km_per_mol": 2649, "total_intensity_km_per_mol": 5094, "highest_polar_longitudinal_frequency_cm-1": 740, "lines": [{"frequency_cm-1": 37, "symmetry": "Ag", "relative_intensity": null, "raman_active": true, "kinetic_energy": "Sb 79%"}, {"frequency_cm-1": 54, "symmetry": "Bg", "relative_intensity": null, "raman_active": true, "kinetic_energy": "Sb 94%"}, {"frequency_cm-1": 68, "symmetry": "Bu (⊥ b)", "relative_intensity": 0, "raman_active": false, "kinetic_energy": "Ba 47%, Sb 41%"}, {"frequency_cm-1": 73, "symmetry": "Ag", "relative_intensity": null, "raman_active": true, "kinetic_energy": "Ba 50%, Sb 40%"}, {"frequency_cm-1": 74, "symmetry": "Bg", "relative_intensity": null, "raman_active": true, "kinetic_energy": "Sb 52%, Ba 44%"}, {"frequency_cm-1": 82, "symmetry": "Au (∥ b)", "relative_intensity": 6, "raman_active": false, "kinetic_energy": "Ba 55%, Sb 42%"}, {"frequency_cm-1": 93, "symmetry": "Au (∥ b)", "relative_intensity": 0, "raman_active": false, "kinetic_energy": "Sb 97%"}, {"frequency_cm-1": 97, "symmetry": "Ag", "relative_intensity": null, "raman_active": true, "kinetic_energy": "Sb 75%, O 24%"}, {"frequency_cm-1": 104, "symmetry": "Ag", "relative_intensity": null, "raman_active": true, "kinetic_energy": "Ba 53%, Sb 37%"}, {"frequency_cm-1": 106, "symmetry": "Bg", "relative_intensity": null, "raman_active": true, "kinetic_energy": "Ba 52%, Sb 46%"}, {"frequency_cm-1": 110, "symmetry": "Bu (⊥ b)", "relative_intensity": 0, "raman_active": false, "kinetic_energy": "Sb 63%, Ba 19%, O 18%"}, {"frequency_cm-1": 135, "symmetry": "Bu (⊥ b)", "relative_intensity": 3, "raman_active": false, "kinetic_energy": "Ba 54%, O 29%, Sb 17%"}, {"frequency_cm-1": 136, "symmetry": "Au (∥ b)", "relative_intensity": 100, "raman_active": false, "kinetic_energy": "O 87%", "motion": "stretches Sb–O"}, {"frequency_cm-1": 136, "symmetry": "Bg", "relative_intensity": null, "raman_active": true, "kinetic_energy": "O 94%", "motion": "stretches Sb–O"}, {"frequency_cm-1": 145, "symmetry": "Ag", "relative_intensity": null, "raman_active": true, "kinetic_energy": "Ba 81%"}, {"frequency_cm-1": 180, "symmetry": "Ag", "relative_intensity": null, "raman_active": true, "kinetic_energy": "O 72%, Sb 28%"}, {"frequency_cm-1": 187, "symmetry": "Bu (⊥ b)", "relative_intensity": 0, "raman_active": false, "kinetic_energy": "Sb 73%, O 18%"}, {"frequency_cm-1": 194, "symmetry": "Ag", "relative_intensity": null, "raman_active": true, "kinetic_energy": "Sb 65%, O 30%"}, {"frequency_cm-1": 220, "symmetry": "Bu (⊥ b)", "relative_intensity": 0, "raman_active": false, "kinetic_energy": "O 68%, Sb 27%"}, {"frequency_cm-1": 238, "symmetry": "Ag", "relative_intensity": null, "raman_active": true, "kinetic_energy": "O 92%"}, {"frequency_cm-1": 239, "symmetry": "Bu (⊥ b)", "relative_intensity": 2, "raman_active": false, "kinetic_energy": "O 87%"}, {"frequency_cm-1": 254, "symmetry": "Bu (⊥ b)", "relative_intensity": 7, "raman_active": false, "kinetic_energy": "O 89%"}, {"frequency_cm-1": 268, "symmetry": "Ag", "relative_intensity": null, "raman_active": true, "kinetic_energy": "O 89%"}, {"frequency_cm-1": 281, "symmetry": "Bg", "relative_intensity": null, "raman_active": true, "kinetic_energy": "O 96%"}, {"frequency_cm-1": 288, "symmetry": "Au (∥ b)", "relative_intensity": 0, "raman_active": false, "kinetic_energy": "O 97%"}, {"frequency_cm-1": 296, "symmetry": "Au (∥ b)", "relative_intensity": 0, "raman_active": false, "kinetic_energy": "O 99%"}, {"frequency_cm-1": 307, "symmetry": "Bg", "relative_intensity": null, "raman_active": true, "kinetic_energy": "O 99%"}, {"frequency_cm-1": 369, "symmetry": "Ag", "relative_intensity": null, "raman_active": true, "kinetic_energy": "O 85%, Sb 15%"}, {"frequency_cm-1": 378, "symmetry": "Bu (⊥ b)", "relative_intensity": 7, "raman_active": false, "kinetic_energy": "O 85%"}, {"frequency_cm-1": 538, "symmetry": "Bg", "relative_intensity": null, "raman_active": true, "kinetic_energy": "O 100%", "motion": "stretches Sb–O"}, {"frequency_cm-1": 538, "symmetry": "Au (∥ b)", "relative_intensity": 0, "raman_active": false, "kinetic_energy": "O 100%", "motion": "stretches Sb–O"}, {"frequency_cm-1": 540, "symmetry": "Ag", "relative_intensity": null, "raman_active": true, "kinetic_energy": "O 87%", "motion": "stretches Sb–O"}, {"frequency_cm-1": 544, "symmetry": "Bu (⊥ b)", "relative_intensity": 7, "raman_active": false, "kinetic_energy": "O 95%", "motion": "stretches Sb–O"}, {"frequency_cm-1": 547, "symmetry": "Ag", "relative_intensity": null, "raman_active": true, "kinetic_energy": "O 97%", "motion": "stretches Sb–O"}, {"frequency_cm-1": 552, "symmetry": "Bu (⊥ b)", "relative_intensity": 19, "raman_active": false, "kinetic_energy": "O 89%", "motion": "stretches Sb–O"}, {"frequency_cm-1": 664, "symmetry": "Ag", "relative_intensity": null, "raman_active": true, "kinetic_energy": "O 90%", "motion": "stretches Sb–O"}, {"frequency_cm-1": 666, "symmetry": "Bu (⊥ b)", "relative_intensity": 32, "raman_active": false, "kinetic_energy": "O 91%", "motion": "stretches Sb–O"}, {"frequency_cm-1": 677, "symmetry": "Bu (⊥ b)", "relative_intensity": 6, "raman_active": false, "kinetic_energy": "O 91%", "motion": "stretches Sb–O"}, {"frequency_cm-1": 737, "symmetry": "Ag", "relative_intensity": null, "raman_active": true, "kinetic_energy": "O 90%", "motion": "stretches Sb–O"}]}, "structure": {"cell": {"a": 19.616, "b": 4.231, "c": 7, "beta": 95.86}, "sites": [["Ba", "4i", 0.2485, 0, 0.2486], ["Sb", "4i", 0.0901, 0, 0.7978], ["Sb", "4i", 0.4104, 0, 0.5788], ["O", "4i", 0.0959, 0, 0.5105], ["O", "4i", 0.185, 0, 0.8947], ["O", "4i", 0.3153, 0, 0.6173], ["O", "4i", 0.398, 0, 0.2879]], "relaxed_in": "r²SCAN+rVV10", "starting_structure": "a guess, made by putting other elements into another crystal's structure, and relaxing or resizing it with learned potentials"}, "ground_state": {"method": "r²SCAN+rVV10", "program": "dft", "energy_above_hull_meV_per_atom": 7, "magnetic_order": "none"}, "notes_on_the_results": {"notes": ["The Born charges, as means over directions and each element's atoms, are 2.72 for Ba, 3.04 for Sb and −2.20 for O. A line's dipole needn't follow from the mean Born charges, since their principal values run from 1.89 to 4.54 for Sb and from −4.30 to −0.86 for O."]}, "run_times": {"this_property": ["r²SCAN+rVV10 finite-difference Γ-point phonons with their ground state (14 atoms, 36 k-points): 55 s on 16 vCPUs (AMD EPYC).", "r²SCAN DFPT permittivity and Born charges with their ground state (14 atoms, 36 k-points, further k-points of its own for the field's response): 22 s on 16 vCPUs (AMD EPYC).", "Together these used 21 vCPU-minutes."]}}